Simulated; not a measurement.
{"film": "amorphous In–Ga–Mg oxide (In:Ga:Mg = 1:1:1)", "defect": "an oxygen vacancy", "series": "Oxygen vacancies in amorphous In–Ga–Mg oxide (In:Ga:Mg = 1:1:1), from site to site", "method": "Plane-wave PAW DFT in our DFT code, at the one k-point (¼, ¼, ¼) and at the film's own fixed lattice. r²SCAN found the structures, with the middle of a smooth cutoff at 330 eV in the searches and then at 540 eV. HSE06, DD-PBE0 and HISS are single points at those structures, at 510 eV. DD-PBE0 has 1/ε∞ = 0.3 of exact exchange, by the film's calculated ε∞, and HISS is a double range-separated hybrid. An even number of electrons was relaxed without spin, and then tested for a lower magnetic state in r²SCAN, but in the hybrids only at saddles with a narrow gap. \"HSE06, relaxed\" is no single point, but has each structure converged again in HSE06. At each charge DFT relaxed starting structures about the site, and for a full shell that stayed there a learned potential proposed more. The lowest form at the site was taken, which needn't be the lowest in the cell. Where hops were searched, it then settled, step by step, into any lower minimum that it reaches with its electrons kept, either over less than 0.2 eV or, if that minimum is no hop away, by a way no higher than its lowest hop. Values are for the settled form unless they say otherwise. A vacancy lies at that O site of the perfect film which is left over when all O are matched to those by the least movement, so it can move while trapped electrons stay on some of the same metals. An ionised one often settles at another site, and its main level then includes that move. Annealing, which wasn't done, would let an ionised one find lower sites and the glass close up further about it, and so raise its levels. Where no other start held two electrons, some moved metals or an O by 1 to 3 Å to make room for them, and how fast such a form arises is unknown. A hop moves an O or H by over 1.5 Å to another site, or changes what an H is bonded to. It keeps any trapped electrons at every minimum and saddle on its way, and in r²SCAN has a barrier back of at least 0.15 eV. Its barrier is r²SCAN's highest saddle over the start, with no zero-point energy or correction for images. Where it has several, those within 0.1 eV of that one were tested too, and some lower ones, as where its prefactor is large. Its rate adds the waiting time over any of them that lengthens the wait by a quarter or more in some method. An untested one may still be the slowest. A rate is along that one way, and counts no time in any minimum but the start. A hop's end may fall further. A single hop may be undone, so these aren't the activation energies of diffusion. Climbing-image nudged elastic bands (NEBs) ran towards the likeliest neighbouring minima. A saddle was sought at each hump, and any that converged was relaxed down both sides, until saddles, or NEBs with no hump, joined the two ends, or a few rounds had run. The lowest hops found are given, with each sort of end in turn. Rates are from harmonic transition-state theory with quantum modes and no thermal expansion, times Skodje and Truhlar's tunnelling factor for a parabolic barrier. A prefactor is one saddle's rate divided by exp(−barrier/kT), so it includes the zero-point energy, which the barrier leaves out. Every method's rate has r²SCAN's prefactor, in which any other mode within 15 cm⁻¹ of zero counts as 15. The modes are the whole cell's, at the lower cutoff. Structures and charges are r²SCAN's. A metal counts as bonded to O and to H within 2.65 and 2.45 Å for In, 2.35 and 2.2 Å for Ga and 2.65 and 2.45 Å for Mg. A bond to O is broken or made if it passes that by 0.15 Å on both sides. Coordinates are in Å from the O, the vacant site, the H or the middle of two H.", "film's_making": "The film is modelled by 6 cubic and periodic cells of 154 atoms, with no surface and no hydrogen of their own. They're fully oxidised (In at +3, Ga at +3, Mg at +2), so no cation dopes them, and they have no carriers. A learned potential cooled each from a melt, at 30 K/ps from 1,900 to 700 K, at no pressure. Its cations began mixed at random, and cells so small can't show whether they would separate. r²SCAN relaxed the cells to zero pressure, though a cube keeps a shear stress, mostly of 1 to 2 GPa, and aged them: it put a vacancy (neutral, and +2) or a proton at each O, or a hydride beside each metal atom, relaxed, undid that and relaxed again, and kept forms that were over 0.04 eV lower with no O–O or metal–metal bond. A wider search can still find lower ones. A sputtered or ALD film isn't made so, and its structure may differ.", "known_errors": "A random sample of defects was repeated, across some tens of amorphous oxides of In or Sn with various other cations. At the same structures, 55 r²SCAN barriers differed in VASP by 0.04 eV (root mean square; 5% of their mean). Against the RPA at the same structures, 227 barriers differed by 14% of their mean in r²SCAN, 8% in HSE06, 7% in DD-PBE0 and 18% in HISS (root mean squares). On average r²SCAN's were 7% lower, and HISS's 7% higher. The following tests are of the same methods in amorphous In–Ga–Zn oxides, and not in this film. At 34 sites r²SCAN's search was repeated with twice the effort and another seed. Of their 50 lowest barriers, 37 stayed within 0.05 eV. The rest moved by a median of 24%, and three several-fold, mostly as the defect began in another form. At the full cutoff and with opposite finite differences, 12 hops' r²SCAN prefactors moved by 0.08 of a decade (root mean square; 20%), but the harmonic approximation itself wasn't tested. Converged again in cells eight times as large, in r²SCAN at the lower cutoff, 61 barriers moved by 0.10 eV (root mean square; 12% of their mean), and most where the defect rearranges the film widely. Nine more had saddles whose filled level lay over r²SCAN's conduction edge or within 0.3 eV of it, and at least four of those ionised. Even with their electrons kept at the defect, the nine fell by 25% on average (17% in HSE06 at those structures), and two by over 75%. ", "lab_check": "Nothing that this method gives for defects in this film has been checked against measurements. Against six measured amorphous oxides with Sn or Mg, HSE06's gaps were on average 31% too narrow, and HISS's and DD-PBE0's 12 and 15% off (root mean squares). What follows is of the same method in oxides of In, Ga and Zn alone. We found no measured barrier or rate that is known to be this defect's, so these values are unchecked. Models of films' anneals and transistors' drift that were built on like calculations have missed their tests against measurements.", "cell": {"atoms": "In22 Ga22 Mg22 O88", "side_Å": 12.51, "film's_density_g/cm³": 5.2}, "site": "cell 5, site 103 (In2Mg2), an O that was chosen at random, apart from its cell's others", "charges": [{"charge": "+2", "start": {"vacant_O_site_in_the_perfect_film": {"its_metals_(and_how_many_O_each_has)": "Mg at 1.99 Å (5 O), In at 2.08 Å (5 O), Mg at 2.12 Å (5 O), In at 2.25 Å (6 O)", "Bader_charge_e": -1.43, "electron's_potential_energy_over_the_mean_at_O_eV": 0.57}}, "search": "10 relaxations at neighbouring places, 11 NEBs and 12 saddles", "hops": [{"hop": "the vacancy moves", "saddles_on_the_way": 2, "film's_change": {"furthest_move": "O by 2.19 Å", "move_over_0.5_Å": "4 O and 1 Mg", "bonds_broken": "1 In–O and 4 Mg–O", "bonds_made": "3 In–O, 1 Ga–O and 2 Mg–O"}, "saddle": {"its_unstable_mode_moves_most": "O", "moving_O's_metals": "Mg at 1.91 Å (4 O), In at 1.98 Å (5 O)", "atoms_within_3.5_Å_of_the_moving_O_xyz": "O 0.00 0.00 0.00; Mg 0.20 1.37 -1.31; In 0.69 -1.66 0.83; O -1.78 1.58 -1.20; O -1.02 -1.29 2.31; O -0.24 2.08 2.10; In -2.62 -0.92 1.04; Mg -1.85 2.23 0.68; Mg 1.57 2.24 1.33; Ga -0.80 0.51 2.92; Mg -2.11 0.02 -2.33; O 1.55 2.79 -0.65; O -0.77 -1.22 -2.95; O 1.61 -2.90 -0.72; O -2.69 0.93 1.91", "imaginary_wavenumber_cm⁻¹": 126}, "end": {"metals_about_the_emptied_site": "InMg2"}, "end_over_the_start_eV": {"r²SCAN": 0.84, "HSE06": 0.83, "DD-PBE0": 0.82, "HISS": 0.87, "HSE06, relaxed": 0.83}, "barrier_eV": {"r²SCAN": 1.09, "HSE06": 1.03, "DD-PBE0": 1.0, "HISS": 1.03, "HSE06, relaxed": 1.03}, "barrier's_range_across_methods": {"eV": 0.08, "percent_of_their_mean": 8}, "zero-point_change_eV": 0.05, "rates": {"100 °C": {"prefactor_THz": 0.5, "log10_of_the_rate_per_second": {"r²SCAN": -3.0, "HSE06": -2.2, "DD-PBE0": -1.9, "HISS": -2.2, "HSE06, relaxed": -2.2}, "range_in_decades": 1.1}, "250 °C": {"prefactor_THz": 0.64, "log10_of_the_rate_per_second": {"r²SCAN": 1.3, "HSE06": 1.9, "DD-PBE0": 2.1, "HISS": 1.9, "HSE06, relaxed": 1.9}, "range_in_decades": 0.8}, "400 °C": {"prefactor_THz": 0.72, "log10_of_the_rate_per_second": {"r²SCAN": 3.7, "HSE06": 4.2, "DD-PBE0": 4.3, "HISS": 4.2, "HSE06, relaxed": 4.2}, "range_in_decades": 0.6}}}, {"hop": "the vacancy moves", "saddles_on_the_way": 2, "film's_change": {"furthest_move": "O by 1.98 Å", "move_over_0.5_Å": "4 O, 1 In and 1 Mg", "bonds_broken": "1 In–O, 3 Ga–O and 4 Mg–O", "bonds_made": "2 In–O, 4 Ga–O and 4 Mg–O"}, "saddle": {"its_unstable_mode_moves_most": "O", "moving_O's_metals": "Ga at 1.90 Å (4 O), In at 2.14 Å (5 O), In at 2.15 Å (6 O)", "atoms_within_3.5_Å_of_the_moving_O_xyz": "O 0.00 0.00 0.00; Ga -1.89 0.12 -0.11; In 1.09 -0.84 -1.64; In 0.18 0.96 1.91; Ga -0.01 -2.20 0.90; O -0.44 -2.31 -0.99; O -2.01 0.65 1.68; O 0.46 -1.29 2.52; O 2.78 -0.98 -0.42; O -2.43 0.82 -1.65; O 2.23 1.08 1.96; Ga 3.17 0.56 0.50; O -3.14 -1.24 -0.20; O -0.87 3.18 1.10", "imaginary_wavenumber_cm⁻¹": 86}, "end": {"metals_about_the_emptied_site": "In2GaMg"}, "end_over_the_start_eV": {"r²SCAN": 0.84, "HSE06": 0.81, "DD-PBE0": 0.81, "HISS": 0.85, "HSE06, relaxed": 0.82}, "barrier_eV": {"r²SCAN": 1.32, "HSE06": 1.34, "DD-PBE0": 1.36, "HISS": 1.45, "HSE06, relaxed": 1.35}, "barrier's_range_across_methods": {"eV": 0.13, "percent_of_their_mean": 10}, "zero-point_change_eV": -0.01, "rates": {"100 °C": {"prefactor_THz": 10.0, "log10_of_the_rate_per_second": {"r²SCAN": -4.8, "HSE06": -5.1, "DD-PBE0": -5.4, "HISS": -6.6, "HSE06, relaxed": -5.2}, "range_in_decades": 1.8}, "250 °C": {"prefactor_THz": 10.0, "log10_of_the_rate_per_second": {"r²SCAN": 0.3, "HSE06": 0.1, "DD-PBE0": -0.1, "HISS": -0.9, "HSE06, relaxed": 0.1}, "range_in_decades": 1.3}, "400 °C": {"prefactor_THz": 11.0, "log10_of_the_rate_per_second": {"r²SCAN": 3.2, "HSE06": 3.0, "DD-PBE0": 2.8, "HISS": 2.2, "HSE06, relaxed": 3.0}, "range_in_decades": 1.0}}}, {"hop": "the vacancy moves", "saddles_on_the_way": 2, "film's_change": {"furthest_move": "O by 2.42 Å", "move_over_0.5_Å": "6 O and 1 Ga", "bonds_broken": "3 In–O, 1 Ga–O and 3 Mg–O", "bonds_made": "2 In–O, 2 Ga–O and 4 Mg–O"}, "saddle": {"its_unstable_mode_moves_most": "O", "moving_O's_metals": "Mg at 1.93 Å (4 O), In at 2.07 Å (5 O), In at 2.22 Å (6 O)", "atoms_within_3.5_Å_of_the_moving_O_xyz": "O 0.00 0.00 0.00; Mg -0.99 -1.40 -0.90; In 1.74 0.90 0.66; In -1.55 1.41 0.72; O -0.05 1.06 2.33; O -2.54 -0.43 -0.10; O 2.55 -0.68 -0.61; Ga -0.15 -0.83 2.66; Mg 1.49 -2.39 0.14; O 0.56 -2.21 -1.67; In 1.49 -0.45 -2.50; O -0.62 2.94 -0.57; O 0.30 -2.50 1.90; O 0.11 1.04 -3.04", "imaginary_wavenumber_cm⁻¹": 104}, "end": {"metals_about_the_emptied_site": "InGaMg"}, "end_over_the_start_eV": {"r²SCAN": 0.77, "HSE06": 0.8, "DD-PBE0": 0.81, "HISS": 0.87, "HSE06, relaxed": 0.8}, "barrier_eV": {"r²SCAN": 1.69, "HSE06": 1.78, "DD-PBE0": 1.82, "HISS": 1.94, "HSE06, relaxed": 1.78}, "barrier's_range_across_methods": {"eV": 0.24, "percent_of_their_mean": 14}, "zero-point_change_eV": -0.07, "rates": {"100 °C": {"prefactor_THz": 190.0, "log10_of_the_rate_per_second": {"r²SCAN": -8.6, "HSE06": -9.8, "DD-PBE0": -10.3, "HISS": -11.9, "HSE06, relaxed": -9.8}, "range_in_decades": 3.3}, "250 °C": {"prefactor_THz": 150.0, "log10_of_the_rate_per_second": {"r²SCAN": -2.1, "HSE06": -3.0, "DD-PBE0": -3.4, "HISS": -4.5, "HSE06, relaxed": -3.0}, "range_in_decades": 2.3}, "400 °C": {"prefactor_THz": 140.0, "log10_of_the_rate_per_second": {"r²SCAN": 1.5, "HSE06": 0.8, "DD-PBE0": 0.5, "HISS": -0.4, "HSE06, relaxed": 0.8}, "range_in_decades": 1.8}}}]}, {"charge": "0", "start": {"vacant_O_site_in_the_perfect_film": {"its_metals_(and_how_many_O_each_has)": "Mg at 1.99 Å (5 O), In at 2.08 Å (5 O), Mg at 2.12 Å (5 O), In at 2.25 Å (6 O)", "Bader_charge_e": -1.43, "electron's_potential_energy_over_the_mean_at_O_eV": 0.57}, "trapped_electrons": {"of_the_highest_filled_level": "In with 4 O has 32% (and gains 0.98 e), Mg with 4 O has 7% (and gains 0.03 e)", "closest_of_those_metals": "In–Mg at 2.95 Å, against 3.17 in the perfect film"}}, "search": "11 relaxations at neighbouring places, 13 NEBs and 18 saddles", "ionising": "It can give electrons to the conduction band. In r²SCAN the lowest such way found has its top 0.45 eV over the start. That is only an upper bound, and has no rate, since the band lies well over its true edge at this k-point. That way is lower than any hop that was found at this charge, so in r²SCAN it would probably ionise first.", "hops": [{"hop": "the vacancy moves", "saddles_on_the_way": 2, "at_the_highest": "a rearrangement on the way", "film's_change": {"furthest_move": "O by 2.19 Å", "move_over_0.5_Å": "1 O", "bonds_broken": "1 In–O and 1 Ga–O", "bonds_made": "2 In–O and 1 Mg–O"}, "saddle": {"its_unstable_mode_moves_most": "O", "moving_O's_metals": "Mg at 1.98 Å (4 O), Mg at 2.17 Å (5 O), In at 2.33 Å (5 O), In at 2.39 Å (6 O), In at 2.64 Å (5 O)", "atoms_within_3.5_Å_of_the_moving_O_xyz": "O 0.00 0.00 0.00; Mg -0.86 1.38 -1.13; Mg -0.51 -2.09 0.29; In -1.36 0.58 1.81; In 1.84 -0.03 1.54; In 1.58 -1.20 -1.75; O -2.20 -1.30 1.03; O 0.77 -2.03 1.79; O -2.76 0.69 -0.93; O -0.37 3.01 -0.16; O 0.33 0.35 3.07; O 2.82 -1.36 0.11; O 0.82 -2.99 -0.81; O 2.39 1.89 1.08; Mg 1.61 2.90 -0.34; Ga -3.32 -0.94 -0.39", "imaginary_wavenumber_cm⁻¹": 169}, "end": {"trapped_electrons": {"of_the_highest_filled_level": "In with 4 O has 18% (and gains 0.56 e), Ga with 4 O has 16% (and gains 0.59 e), Mg with 4 O has 6% (and gains 0.03 e)", "closest_of_those_metals": "In–Ga at 2.81 Å, against 3.10 in the perfect film"}, "metals_about_the_emptied_site": "InGaMg"}, "end_over_the_start_eV": {"r²SCAN": 0.6, "HSE06": 0.67, "DD-PBE0": 0.69, "HISS": 0.71, "HSE06, relaxed": 0.64}, "barrier_eV": {"r²SCAN": 0.77, "HSE06": 1.06, "DD-PBE0": 1.26, "HISS": 1.46, "HSE06, relaxed": 1.07}, "barrier's_range_across_methods": {"eV": 0.69, "percent_of_their_mean": 61}, "zero-point_change_eV": -0.08, "rates": {"100 °C": {"prefactor_THz": 180.0, "log10_of_the_rate_per_second": {"DD-PBE0": -2.7}}, "250 °C": {"prefactor_THz": 130.0, "log10_of_the_rate_per_second": {"DD-PBE0": 2.0}}, "400 °C": {"prefactor_THz": 120.0, "log10_of_the_rate_per_second": {"DD-PBE0": 4.6}}}, "notes": ["At the saddle, in r²SCAN, HSE06, HISS and relaxed HSE06, the highest filled level lies over the conduction edge or within 0.3 eV of it, so in a larger cell the band may take its electrons."]}], "notes": ["The search went on past any minimum in which its electrons stayed on the same two metals, or in the same lone pair of a Sn, Sb or Ge, and counted that as its own site."]}], "note_on_the_runs": "A run of rough relaxations has up to four, with the time of all and the steps of the longest.", "run_times": ["rough r²SCAN relaxations of a search, in our DFT code, 6 runs (153 atoms): 631 to 1,530 s each on 4 vCPUs (Intel Xeon).", "rough r²SCAN bands, with their saddles and descents, in our DFT code, 24 runs (153 atoms): 153 to 2,833 s each on 4 vCPUs (AMD EPYC, Intel Xeon).", "r²SCAN saddle search and single point, in our DFT code, 5 runs (153 atoms): 184 to 606 s each on 8 vCPUs (AMD EPYC, Intel Xeon).", "single points in HSE06, DD-PBE0, HISS, with the search for lower states, in our DFT code, 7 runs (153 atoms): 639 to 1,822 s each on 16 vCPUs (AMD EPYC, Intel Xeon).", "HSE06 saddle search and single point, in our DFT code, 4 runs (153 atoms): 649 to 1,727 s each on 16 vCPUs (AMD EPYC, Intel Xeon).", "r²SCAN relaxation and single point, in our DFT code, 4 runs (153 atoms): 220 to 576 s each on 8 vCPUs (AMD EPYC, Intel Xeon).", "HSE06 relaxation and single point, in our DFT code, 4 runs (153 atoms): 531 to 1,126 s each on 16 vCPUs (AMD EPYC, Intel Xeon).", "the whole cell's rough r²SCAN force constants, by finite differences, in our DFT code, 6 runs (153 atoms): 161 to 184 s each on one H100.", "single points in HSE06, DD-PBE0, HISS, with the search for lower states, in our DFT code (153 atoms): 2,304 s on 32 vCPUs (Intel Xeon)."]}